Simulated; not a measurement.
{"property": "how strain changes a point defect's energies", "host": "monoclinic HfO2", "formula": "HfO2", "defect": "Ir on a site of Hf", "symbol": "Ir_Hf", "method": "Plane-wave PAW DFT, in a supercell of 144 sites with one k-point away from Γ, Gaussian smearing of 0.01 eV and no symmetry, at 0 K and without vibrations, dispersion or spin–orbit coupling. Each charge starts from its own lowest site, structure and spin, which a search of many sites, rebonded shapes and random moves had found in r²SCAN and HSE06, without strain. HSE06 relaxed the atoms to 0.005 eV/Å without strain, and to 0.01 at each strain of the series. DD-r²SCAN and r²SCAN each moved the atoms again, without strain. Each method has its own lattice and elastic constants, and its cutoff's middle is 510 eV in HSE06, 570 eV in DD-r²SCAN and 570 eV in r²SCAN. DD-r²SCAN is a dielectric-dependent global hybrid on r²SCAN, whose 22.0% of exact exchange is the inverse of r²SCAN's optical permittivity. Each relaxed cell was searched for lower electronic states, with an open shell's net spin held. A strained one starts from the unstrained structure and magnetic order, so another form may come lower under strain. Dipoles come from the stress less the perfect supercell's, averaged over the defect's own symmetry. Charged formation energies have Kumagai and Oba's correction, with r²SCAN's static permittivity and its slope in the strain. Their dipoles take the band edge's own slope, in place of the program's estimated offset.", "known_error": "Against measurements, and as a share of their mean size, HSE06 missed the volumes of 12 dopants in Si, Ge, GaAs and diamond by 20% on average, the pressure shifts of 16 levels in Si, Ge, GaAs and InP by 19%, and the traceless dipoles of 6 defects in Si and diamond by 26%, with every clear sign right. Most of those levels' shifts are largely the band's own. No other host was checked, and so no oxide or nitride.", "definitions": "Strain and stress are positive in tension. The conventional cell's a lies along x and its b in the plane of x and y, and tensors are listed as xx, yy, zz, yz, xz and xy. The elastic dipole is minus the formation energy's slope in the strain, with the atoms' chemical potentials fixed. The relaxation volume is that energy's slope in the pressure, where 1 Å³ is 6.24 meV/GPa. It's the crystal's change of volume at a fixed number of sites. An atom's listed neighbours are only its nearest, and may leave out bonds that are over about a tenth longer. A charged defect's values depend on where its electrons go, and have the Fermi level tied to the valence band's top unless they name the conduction band. Where a strain splits either edge, dipoles and slopes take its mean, while the series takes the highest valence state and the lowest conduction one. Under biaxial strain the crystal is a film on the named plane with a free face, and under uniaxial stress a bar along the named direction with free sides, both by linear elasticity. The values hold only for the printed form and its copies under the host's symmetry. Any form on an unlike site or along an unlike bond wasn't strained, though it can lie close in energy and have slopes of the other sign.", "notes": ["At the charge +1: Another spin lay close in the search, so the spin is uncertain.", "By the search it can also take the charge -6, -5, -3 and +2, at which it wasn't strained.", "All the methods share a supercell and k-point that needn't have the host's symmetry. Where an unpaired electron has nearly equal orbitals to choose from, that can pick one or turn the dipole."], "host_crystal": {"space_group": "P2_1/c", "a_b_c_Å": {"HSE06": [5.127, 5.174, 5.302], "DD-r²SCAN": [5.102, 5.164, 5.274], "r²SCAN": [5.113, 5.182, 5.295]}, "β_in_HSE06_degrees": 99.6, "volume_per_atom_Å3": {"HSE06": 11.56, "DD-r²SCAN": 11.42, "r²SCAN": 11.53}, "bulk_modulus_GPa": {"HSE06": 209, "DD-r²SCAN": 202, "r²SCAN": 195}, "elastic_constants_in_HSE06_GPa": {"C11": 358, "C12": 180, "C13": 107, "C15": 45, "C22": 421, "C23": 174, "C25": -9, "C33": 305, "C35": 2, "C44": 97, "C46": -11, "C55": 101, "C66": 141}, "band_gap_eV": {"HSE06": 5.72, "DD-r²SCAN": 6.59, "r²SCAN": 4.59}, "gap_under_pressure_meV_per_GPa": {"HSE06": 0.4, "DD-r²SCAN": 7.8, "r²SCAN": 5.4}, "dipole_to_add_per_unit_charge_for_the_conduction_band_in_HSE06_eV": [0.9, 1.7, -2.1, 0.0, -2.7, 0.0]}, "states": [{"charge": 1, "net_spin_μB": 0, "structure_in_HSE06": {"point_group_within_0.1_Å": "1", "in_words": "One Ir has 7 O at 1.95 to 2.10 Å, and lies on a site of Hf, which in the perfect crystal has 7 neighbours at a mean 2.15 Å.", "nearest_atoms_Å": ["Ir 0.00 0.00 0.00", "O -1.63 -1.05 -0.20", "O -0.76 0.71 -1.68", "O -1.21 1.42 0.79", "O 1.51 1.08 -0.90", "O 1.04 0.96 1.53", "O 1.00 -1.47 -1.10", "O 0.58 -1.41 1.44"]}, "Bader_charges_and_volumes_in_HSE06": "Ir +2.08 e and 11.4 Å³; the perfect host's Hf +2.77 e and 9.8 Å³; the perfect host's O -1.39 e and 12.5 Å³", "elastic_dipole_eV": {"HSE06": [-8.7, -7.3, -6.1, -1.8, -1.3, 1.0], "DD-r²SCAN": [-9.2, -7.3, -6.9, -1.8, -1.3, 0.9], "r²SCAN": [-7.6, -5.8, -5.7, -1.7, -1.2, 0.7]}, "relaxation_volume_Å3": {"HSE06": -5.4, "DD-r²SCAN": -6.0, "r²SCAN": -5.1}, "relaxation_volume_with_the_Fermi_level_at_the_conduction_band_Å3": {"HSE06": -5.3, "DD-r²SCAN": -4.7, "r²SCAN": -4.3}, "slopes_of_the_formation_energy": {"meV_per_%_of_biaxial_strain": {"(0 0 1)": {"HSE06": 100, "DD-r²SCAN": 96, "r²SCAN": 76}}, "meV_per_%_of_strain_under_uniaxial_stress": {"[1 0 0]": {"HSE06": 45, "DD-r²SCAN": 51, "r²SCAN": 42}}}}, {"charge": 0, "net_spin_μB": 1, "structure_in_HSE06": {"point_group_within_0.04_Å": "1", "in_words": "One Ir has 6 O at 1.94 to 2.13 Å, and lies 0.22 Å from a site of Hf, which in the perfect crystal has 7 neighbours at a mean 2.15 Å. The largest moments, in μB, are 0.74 on Ir.", "nearest_atoms_Å": ["Ir 0.00 0.00 0.00", "O -1.65 -1.01 -0.11", "O -0.73 0.80 -1.65", "O -1.07 1.49 0.91", "O 1.09 -1.44 -1.00", "O 1.58 1.14 -0.74", "O 0.70 -1.26 1.57"]}, "Bader_charges_and_volumes_in_HSE06": "Ir +1.88 e and 12.4 Å³", "elastic_dipole_eV": {"HSE06": [-1.9, -7.1, -0.3, 0.3, 1.7, 3.9], "DD-r²SCAN": [-1.5, -7.1, 0.2, 0.3, 1.4, 3.9], "r²SCAN": [-1.0, -6.0, 0.0, 0.1, 1.2, 3.5]}, "relaxation_volume_Å3": {"HSE06": -1.6, "DD-r²SCAN": -0.9, "r²SCAN": -0.9}, "slopes_of_the_formation_energy": {"meV_per_%_of_biaxial_strain": {"(0 0 1)": {"HSE06": 93, "DD-r²SCAN": 92, "r²SCAN": 73}}, "meV_per_%_of_strain_under_uniaxial_stress": {"[1 0 0]": {"HSE06": 0, "DD-r²SCAN": -7, "r²SCAN": -8}}}}, {"charge": -1, "net_spin_μB": 0, "structure_in_HSE06": {"point_group_within_0.1_Å": "1", "in_words": "One Ir has 6 O at 1.99 to 2.21 Å, and lies 0.30 Å from a site of Hf, which in the perfect crystal has 7 neighbours at a mean 2.15 Å. The host's other largest moves are O by 0.34 Å.", "nearest_atoms_Å": ["Ir 0.00 0.00 0.00", "O 1.73 -0.99 0.02", "O 0.72 0.84 1.67", "O -1.14 -1.45 0.96", "O 1.03 1.54 -0.96", "O -1.66 1.20 0.68", "O -0.74 -1.25 -1.67", "O -1.40 1.35 -2.12"]}, "Bader_charges_and_volumes_in_HSE06": "Ir +1.50 e and 13.7 Å³", "elastic_dipole_eV": {"HSE06": [4.0, -5.1, 0.5, 0.1, 1.8, -4.5], "DD-r²SCAN": [5.2, -5.1, 2.4, 0.0, 1.5, -4.5], "r²SCAN": [5.1, -4.5, 2.2, 0.1, 1.5, -4.4]}, "relaxation_volume_Å3": {"HSE06": 0.7, "DD-r²SCAN": 2.3, "r²SCAN": 2.2}, "relaxation_volume_with_the_Fermi_level_at_the_conduction_band_Å3": {"HSE06": 0.6, "DD-r²SCAN": 1.0, "r²SCAN": 1.3}, "slopes_of_the_formation_energy": {"meV_per_%_of_biaxial_strain": {"(0 0 1)": {"HSE06": 22, "DD-r²SCAN": 27, "r²SCAN": 19}}, "meV_per_%_of_strain_under_uniaxial_stress": {"[1 0 0]": {"HSE06": -51, "DD-r²SCAN": -64, "r²SCAN": -60}}}}], "levels": [{"transition": "(+1/0)", "above_the_valence_band_eV": {"HSE06": 1.64, "DD-r²SCAN": 1.95, "r²SCAN": 1.09}, "growth_of_its_distance_from_the_valence_band_meV_per_GPa": {"HSE06": 24, "DD-r²SCAN": 31, "r²SCAN": 26}, "growth_of_its_distance_from_the_conduction_band_meV_per_GPa": {"HSE06": -23, "DD-r²SCAN": -24, "r²SCAN": -21}}, {"transition": "(0/-1)", "above_the_valence_band_eV": {"HSE06": 2.59, "DD-r²SCAN": 3.06, "r²SCAN": 2.01}, "growth_of_its_distance_from_the_valence_band_meV_per_GPa": {"HSE06": 14, "DD-r²SCAN": 20, "r²SCAN": 19}, "growth_of_its_distance_from_the_conduction_band_meV_per_GPa": {"HSE06": -14, "DD-r²SCAN": -12, "r²SCAN": -14}}], "agreement_of_the_methods": "Each of the defect's volumes and slopes has 3 methods. Of the 14 that aren't close to zero, they agree on every sign, and their range is a median 23% of the largest size. They agree on the order of the charges' volumes.", "series_in_HSE06": {"hydrostatic_pressure": {"volume_change_%": [-1.5, 0.0, 1.5], "pressure_GPa": [3.05, 0.0, -3.16], "band_gap_eV": [5.732, 5.718, 5.723], "charge_+1": {"change_in_formation_energy_meV": [-109, 0, 99], "the_same_at_the_conduction_band_meV": [-95, 0, 104], "mean_distance_from_Ir_to_its_7_nearest_O_Å": [2.033, 2.041, 2.049]}, "charge_0": {"change_in_formation_energy_meV": [-27, 0, 33], "mean_distance_from_Ir_to_its_6_nearest_O_Å": [2.035, 2.04, 2.044]}, "charge_-1": {"change_in_formation_energy_meV": [27, 0, -2], "mean_distance_from_Ir_to_its_6_nearest_O_Å": [2.08, 2.088, 2.096]}, "(+1/0)_above_the_valence_band_eV": [1.724, 1.642, 1.575], "(0/-1)_above_the_valence_band_eV": [2.648, 2.594, 2.559]}, "biaxial_strain_on_(0 0 1)": {"strain_%": [-2.0, -1.0, 0.0, 1.0, 2.0], "stress_GPa": [-8.91, -4.41, 0.0, 4.24, 8.28], "volume_change_per_unit_strain": 1.08, "band_gap_eV": [5.882, 5.782, 5.718, 5.67, 5.63], "rise_of_the_valence_top_beyond_its_mean_slope_meV": [-37, -8, 0, -7, -28], "charge_+1": {"change_in_formation_energy_meV": [-264, -113, 0, 85, 147], "the_same_at_the_conduction_band_meV": [-100, -49, 0, 37, 58], "mean_distance_from_Ir_to_its_7_nearest_O_Å": [2.028, 2.034, 2.041, 2.048, 2.054]}, "charge_0": {"change_in_formation_energy_meV": [-224, -102, 0, 85, 156], "mean_distance_from_Ir_to_its_6_nearest_O_Å": [2.019, 2.029, 2.04, 2.05, 2.059]}, "charge_-1": {"change_in_formation_energy_meV": [-36, -22, 0, 22, 42], "mean_distance_from_Ir_to_its_6_nearest_O_Å": [2.068, 2.078, 2.088, 2.097, 2.106]}, "(+1/0)_above_the_valence_band_eV": [1.682, 1.653, 1.642, 1.642, 1.651], "(0/-1)_above_the_valence_band_eV": [2.782, 2.675, 2.594, 2.53, 2.479]}, "uniaxial_stress_along_[1 0 0]": {"strain_%": [-1.0, 0.0, 1.0], "stress_GPa": [-2.48, 0.0, 2.59], "volume_change_per_unit_strain": 0.49, "band_gap_eV": [5.737, 5.718, 5.7], "charge_+1": {"change_in_formation_energy_meV": [-44, 0, 43], "the_same_at_the_conduction_band_meV": [-25, 0, 24], "mean_distance_from_Ir_to_its_7_nearest_O_Å": [2.039, 2.041, 2.043]}, "charge_0": {"change_in_formation_energy_meV": [2, 0, 1], "mean_distance_from_Ir_to_its_6_nearest_O_Å": [2.038, 2.04, 2.042]}, "charge_-1": {"change_in_formation_energy_meV": [52, 0, -50], "mean_distance_from_Ir_to_its_6_nearest_O_Å": [2.086, 2.088, 2.09]}, "(+1/0)_above_the_valence_band_eV": [1.688, 1.642, 1.6], "(0/-1)_above_the_valence_band_eV": [2.643, 2.594, 2.543]}}, "run_times": ["HSE06 relaxation and search for lower states of the perfect supercell, in the DFT code (144 atoms): 42 s on one H200.", "HSE06 relaxation and search for lower states, in the DFT code, 3 runs (144 atoms): 47 to 77 s each on one H100.", "HSE06 relaxations and searches for lower states under strain of the perfect supercell, in the DFT code, 2 runs (144 atoms): 76 to 92 s each on one H200.", "HSE06 relaxations and searches for lower states under strain of the perfect supercell, in the DFT code (144 atoms): 138 s on one H100.", "HSE06 relaxations and searches for lower states under strain, in the DFT code, 3 runs (144 atoms): 336 to 495 s each on one H100.", "DD-r²SCAN relaxation and search for lower states of the perfect supercell, in the DFT code (144 atoms): 56 s on one H200.", "DD-r²SCAN relaxation and search for lower states, in the DFT code, 3 runs (144 atoms): 75 to 91 s each on one H100.", "r²SCAN relaxation and search for lower states of the perfect supercell, in the DFT code (144 atoms): 178 s on 16 vCPUs (AMD EPYC).", "r²SCAN relaxation and search for lower states, in the DFT code, 3 runs (144 atoms): 316 to 954 s each on 16 vCPUs (AMD EPYC, Intel Xeon)."]}